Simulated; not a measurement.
{"material": "P4₂/nmc ZrO₂(001) on C2/c MgGeO₃(110)", "family": "junctions of semiconductors and insulators", "design": {"substrate": "MgGeO3", "film": "ZrO2 P4_2/nmc", "fit": 1}, "method": "One abrupt interface between two stoichiometric slabs in vacuum, at 0 K, with the film strained to the substrate. Indices are on the axes of each space group's standard setting. Each crystal was relaxed beforehand in r²SCAN+rVV10 in VASP. The learned potential PET-MAD ranked its faces and endings, and with D3 chose the arrangement, and but for magnetic metals and some other magnets set the film's thinning and inner displacements and each slab's far face, which DFT holds as they are. r²SCAN+rVV10 in our DFT code (PAW, 480 eV, dipole correction) relaxed up to 6 Å on each side of the interface, and the same atoms of each slab alone, for up to three pairs of endings. The values are those of the pair with the highest work of separation less the cost of its two cuts, which is the potential's less what the bare slabs gain in DFT. Band edges are those of the unstrained bulk crystals in HSE06, plus any spin–orbit shift from r²SCAN in VASP, lined up by the atoms' potentials in each slab's middle, and followed to the interface along any field there.", "check_against_measurements": {"summary": "The valence offsets were compared with published measurements on 103 pairs, whatever face was measured, and the conduction offsets on 40, many of them derived from measured gaps. They were 0.91 and 0.93 eV off (root mean square). Half of the valence offsets were within 0.38 eV, but 19 missed by over 1 eV, and the worst by 3.9 eV. Sorted afterwards, those with a face that is said to be made neutral by a partly filled plane, or with a warning of a field, did no better than predicting no change, and those with a gap of over 6 eV were about 1.2 eV off. The work and the dipole are unchecked. About a fifth of the library was added after this comparison: most of its magnets, ordered alloys and semimetals, every crystal of over 24 atoms, and those with Pr, Nd or a noble gas.", "properties": {"valence offset": {"bar": "missed, with a mean error in a change of 0.92 eV, against a bar of 0.35 and 1.76 for predicting no change", "least_change_taken_as_resolved": "0.95 eV"}, "conduction offset": {"bar": "missed, with a mean error in a change of 0.70 eV, against a bar of 0.35 and 1.42 for predicting no change", "least_change_taken_as_resolved": "0.95 eV"}}}, "warnings": ["Nothing tests how far the two crystals would react in time, or whether this interface could be grown. Other faces, endings or oxygen contents can give very different values."], "caution": "Some of these results are doubtful; see the notes after them.", "substrate": {"formula": "MgGeO3", "space_group": "C2/c", "lattice_lengths_A": [9.559, 8.865, 5.145], "face": "(110)", "cells_in_the_ending": 1, "outer_planes_before_relaxing": "O, MgO at 0.6 Å, GeO at 1.2 Å, MgO at 1.6 Å", "on_the_relaxed_bare_face": "each element's outermost atom lies at a depth of 0.0 Å for O, 0.7 Å for Mg and 1.0 Å for Ge", "hse06_gap_eV": 4.59, "r2scan_rvv10_gap_without_spin_orbit_coupling_eV": 3.4, "spin_orbit_coupling_included": true, "bare_ionisation_energy_eV": 8.17, "bare_electron_affinity_eV": 3.58}, "film": {"formula": "ZrO2", "space_group": "P4_2/nmc", "lattice_lengths_A": [3.596, 3.596, 5.201], "face": "(001)", "cells_in_the_ending": 1, "outer_planes_before_relaxing": "O, Zr at 1.0 Å, O at 2.1 Å, O at 2.6 Å", "on_the_relaxed_bare_face": "each element's outermost atom lies at a depth of 0.0 Å for O and 0.9 Å for Zr", "note": "The lattice lengths are the unstrained crystal's, and the bare levels the strained film's.", "hse06_gap_eV": 5.69, "r2scan_rvv10_gap_without_spin_orbit_coupling_eV": 4.58, "spin_orbit_coupling_included": true, "bare_ionisation_energy_eV": 9.18, "bare_electron_affinity_eV": 3.48}, "fit": "5 cells of ZrO₂(001) on 2 of MgGeO₃(110), with [110] along [001], in 66.5 Å² and 225 atoms; the film is strained by +4.8% and −1.8% in the plane and −0.2% along its normal", "values": {"valence_offset_eV": -0.56, "conduction_offset_eV": 0.55, "work_of_separation_J_per_m2": 1.55, "shortest_distance_across_A": 1.96, "interface_dipole_eV": 0.45, "alignment": "straddling (type I), with the lower conduction edge in MgGeO₃ and the higher valence edge in MgGeO₃"}, "standard_errors": {}, "definitions": {"valence_offset_eV": "The film's valence edge less the substrate's.", "conduction_offset_eV": "The film's conduction edge less the substrate's.", "work_of_separation_J_per_m2": "The energy to part the interface into two relaxed slabs, with the film still strained.", "shortest_distance_across_A": "The shortest distance between an atom of the substrate and one of the film.", "interface_dipole_eV": "How far joining raises the film's levels against the substrate's, from where a common vacuum level puts them."}, "search": ["the learned potential PET-MAD, with D3's dispersion, relaxed 32 placings, and has a work of separation of 1.53 J/m² for this one", "MgGeO₃ ends, before relaxing and in one cell of its face, in O, MgO at 0.6 Å, GeO at 1.2 Å, MgO at 1.6 Å", "ZrO₂ ends, before relaxing and in one cell of its face, in O, Zr at 1.0 Å, O at 2.1 Å, O at 2.6 Å"], "other_endings": [], "bonding": "shortest distance across 1.96 Å (O–Mg, the film's atom first); contacts within 1.17 times their covalent radii and 0.7 Å of both atoms' shortest: O–Mg 7.5 per nm² at 1.96–2.17 Å, Zr–O 6.0 per nm² at 2.27–2.41 Å", "structure": {"cell_A": [[5.145, 0.0, 0.0], [-1.734, 12.921, 0.0], [0.0, 0.0, 51.2]], "symbols": "O Mg O Ge O Mg O O Ge O O Ge O O Mg O Ge O Mg O O Mg O Ge O Mg O O Ge O O Ge O O Mg O Ge O Mg O O Mg O Ge O Mg O O Ge O O Ge O O Mg O Ge O Mg O O Mg O Ge O Mg O O Ge O O Ge O O Mg O Ge O Mg O O Mg O Ge O Mg O O Ge O O Ge O O Mg O Ge O Mg O O Mg O Ge O Mg O O Ge O O Ge O O Mg O Ge O Mg O O Zr O O Zr O O Zr O O Zr O O Zr O O Zr O O Zr O O Zr O O Zr O O Zr O O Zr O O Zr O O Zr O O Zr O O Zr O O Zr O O Zr O O Zr O O Zr O O Zr O O Zr O O Zr O O Zr O O Zr O O Zr O O Zr O O Zr O O Zr O O Zr O O Zr O O Zr O O Zr O O Zr O O Zr O O Zr O", "substrate_atoms": 120, "positions_from_the_learned_potential_A": [[3.57, 6.32, 6.86], [3.73, 1.53, 7.52], [2.98, 3.43, 7.49], [3.66, 4.98, 7.89], [2.01, 1.02, 8.22], [1.35, 2.86, 8.65], [0.24, 4.7, 8.47], [4.75, 1.97, 9.16], [1.08, 6.11, 9.25], [2.77, 5.46, 9.45], [2.3, 2.82, 10.46], [3.99, 2.24, 10.66], [-0.5, 12.86, 10.78], [-0.29, 3.66, 11.34], [3.81, 5.56, 11.4], [3.89, 0.99, 11.86], [1.4, 3.4, 11.91], [2.15, 4.87, 12.32], [2.13, 0.2, 12.62], [1.31, 2.1, 13.04], [-0.5, 5.88, 13.37], [4.7, 1.31, 13.8], [3.81, 3.11, 14.09], [-0.59, 4.58, 14.53], [2.94, 0.52, 14.53], [2.13, 2.4, 14.95], [1.11, 4.31, 15.08], [0.44, 1.5, 15.61], [1.98, 5.74, 15.76], [3.69, 5.17, 16.0], [3.14, 2.42, 16.86], [4.84, 1.85, 17.1], [1.23, 6.09, 17.26], [0.57, 3.29, 17.78], [-0.45, 5.2, 17.92], [4.75, 0.62, 18.33], [2.27, 3.01, 18.33], [3.02, 4.49, 18.77], [2.13, 6.28, 19.07], [2.17, 1.72, 19.49], [0.37, 5.5, 19.82], [0.42, 0.93, 20.25], [4.68, 2.75, 20.57], [0.25, 4.24, 21.02], [3.82, 0.14, 21.0], [3.0, 2.06, 21.41], [1.95, 3.97, 21.56], [1.34, 1.12, 22.01], [2.82, 5.38, 22.28], [-0.64, 4.79, 22.5], [4.05, 2.03, 23.38], [0.63, 1.48, 23.52], [2.05, 5.76, 23.77], [1.52, 2.88, 24.18], [0.4, 4.88, 24.69], [0.7, 0.2, 24.66], [3.14, 2.54, 24.88], [3.71, 4.05, 25.49], [2.92, 6.28, 25.54], [3.59, 1.35, 26.08], [2.7, 12.78, 6.86], [2.87, 7.99, 7.52], [2.11, 9.89, 7.49], [2.79, 11.44, 7.89], [1.15, 7.48, 8.22], [0.49, 9.32, 8.65], [-0.63, 11.16, 8.47], [3.89, 8.43, 9.16], [0.21, 12.57, 9.25], [1.9, 11.92, 9.45], [1.43, 9.28, 10.46], [3.12, 8.7, 10.66], [0.36, 6.4, 10.78], [-1.16, 10.12, 11.34], [2.94, 12.02, 11.4], [3.02, 7.45, 11.86], [0.53, 9.87, 11.91], [1.28, 11.33, 12.32], [1.26, 6.66, 12.62], [0.44, 8.56, 13.04], [-1.36, 12.34, 13.37], [3.83, 7.77, 13.8], [2.94, 9.57, 14.09], [-1.46, 11.04, 14.53], [2.08, 6.98, 14.53], [1.26, 8.86, 14.95], [0.25, 10.77, 15.08], [-0.42, 7.96, 15.61], [1.12, 12.2, 15.76], [2.82, 11.63, 16.0], [2.27, 8.88, 16.86], [3.97, 8.31, 17.1], [0.37, 12.55, 17.26], [-0.3, 9.75, 17.78], [-1.31, 11.66, 17.92], [3.88, 7.08, 18.33], [1.4, 9.48, 18.33], [2.15, 10.95, 18.77], [1.26, 12.74, 19.07], [1.31, 8.18, 19.49], [-0.5, 11.96, 19.82], [-0.45, 7.4, 20.25], [3.82, 9.21, 20.52], [-0.56, 10.66, 20.97], [2.94, 6.6, 21.03], [2.13, 8.49, 21.38], [1.13, 10.4, 21.53], [0.43, 7.64, 22.03], [2.04, 11.81, 22.19], [-1.42, 11.23, 22.44], [3.09, 8.56, 23.31], [-0.35, 7.92, 23.51], [1.35, 12.08, 23.73], [0.52, 9.33, 24.25], [-0.32, 11.27, 24.44], [-0.49, 6.71, 24.68], [2.21, 9.15, 24.76], [3.08, 10.56, 25.26], [2.41, 12.51, 25.33], [2.51, 8.26, 26.21], [-0.92, 7.85, 44.34], [0.28, 6.56, 43.36], [4.06, 5.26, 42.5], [-0.9, 7.86, 41.72], [2.85, 6.54, 40.83], [4.35, 5.54, 39.85], [-0.61, 8.14, 39.12], [0.27, 6.54, 38.15], [4.04, 5.25, 37.16], [-0.93, 7.83, 36.59], [2.84, 6.54, 35.6], [4.05, 5.26, 34.54], [-0.93, 7.84, 34.01], [0.27, 6.54, 32.96], [3.97, 5.31, 32.03], [-0.97, 7.98, 31.22], [2.74, 6.5, 30.49], [-0.74, 5.71, 29.6], [-0.49, 8.48, 28.21], [0.31, 6.51, 27.92], [3.76, 5.82, 27.24], [1.14, 0.1, 44.34], [0.61, 11.73, 43.36], [-0.75, 10.43, 42.5], [1.17, 0.11, 41.72], [3.18, 11.71, 40.83], [-0.46, 10.71, 39.85], [1.46, 0.39, 39.12], [0.6, 11.71, 38.15], [-0.77, 10.42, 37.16], [1.13, 0.08, 36.59], [3.17, 11.71, 35.6], [-0.76, 10.42, 34.54], [1.14, 0.09, 34.01], [0.6, 11.71, 32.96], [-0.85, 10.5, 31.98], [1.22, 0.09, 31.34], [3.18, 11.65, 30.54], [-0.42, 10.81, 29.28], [1.6, 0.49, 28.6], [1.06, 11.93, 28.07], [0.2, 10.98, 26.53], [1.82, 10.44, 44.34], [3.02, 9.15, 43.36], [1.65, 7.85, 42.5], [1.84, 10.44, 41.72], [0.44, 9.13, 40.83], [1.95, 8.12, 39.85], [2.13, 10.73, 39.12], [3.01, 9.13, 38.15], [1.64, 7.83, 37.16], [1.81, 10.42, 36.59], [0.43, 9.13, 35.6], [1.64, 7.84, 34.54], [1.81, 10.42, 34.01], [3.01, 9.13, 32.96], [1.64, 7.83, 31.96], [1.72, 10.42, 31.4], [0.5, 9.11, 30.22], [1.62, 7.72, 29.33], [2.19, 10.38, 28.89], [3.65, 10.01, 27.39], [1.28, 5.49, 26.43], [1.48, 5.27, 44.34], [2.68, 3.98, 43.36], [1.32, 2.68, 42.5], [1.51, 5.28, 41.72], [0.1, 3.96, 40.83], [1.61, 2.96, 39.85], [1.8, 5.56, 39.12], [2.67, 3.96, 38.15], [1.3, 2.67, 37.16], [1.47, 5.25, 36.59], [0.1, 3.96, 35.6], [1.31, 2.67, 34.54], [1.48, 5.26, 34.01], [2.67, 3.96, 32.96], [1.31, 2.66, 31.98], [1.42, 5.24, 31.51], [0.09, 4.03, 30.42], [1.21, 2.71, 29.4], [1.66, 5.2, 29.02], [2.55, 4.11, 27.57], [1.25, 2.74, 26.79], [3.89, 2.69, 44.34], [-0.06, 1.4, 43.36], [3.72, 0.1, 42.5], [3.91, 2.69, 41.72], [2.51, 1.38, 40.83], [4.02, 0.37, 39.85], [4.2, 2.97, 39.12], [-0.07, 1.37, 38.15], [3.71, 0.08, 37.16], [3.88, 2.66, 36.59], [2.5, 1.37, 35.6], [3.71, 0.09, 34.54], [3.88, 2.67, 34.01], [-0.07, 1.37, 32.96], [3.79, 0.02, 32.02], [3.86, 2.72, 31.35], [2.46, 1.45, 30.38], [3.99, 0.28, 29.49], [3.93, 2.98, 28.63], [0.05, 1.56, 27.78], [2.89, 12.24, 27.21]], "relaxed_positions_A": [[3.57, 6.32, 6.86], [3.73, 1.53, 7.52], [2.98, 3.43, 7.49], [3.66, 4.98, 7.89], [2.01, 1.02, 8.22], [1.35, 2.86, 8.65], [0.24, 4.7, 8.47], [4.75, 1.97, 9.16], [1.08, 6.11, 9.25], [2.77, 5.46, 9.45], [2.3, 2.82, 10.46], [3.99, 2.24, 10.66], [-0.5, 12.86, 10.78], [-0.29, 3.66, 11.34], [3.81, 5.56, 11.4], [3.89, 0.99, 11.86], [1.4, 3.4, 11.91], [2.15, 4.87, 12.32], [2.13, 0.2, 12.62], [1.31, 2.1, 13.04], [-0.5, 5.88, 13.37], [4.7, 1.31, 13.8], [3.81, 3.11, 14.09], [-0.59, 4.58, 14.53], [2.94, 0.52, 14.53], [2.13, 2.4, 14.95], [1.11, 4.31, 15.08], [0.44, 1.5, 15.61], [1.98, 5.74, 15.76], [3.69, 5.17, 16.0], [3.14, 2.42, 16.86], [4.84, 1.85, 17.1], [1.23, 6.09, 17.26], [0.57, 3.29, 17.78], [-0.45, 5.2, 17.92], [4.75, 0.62, 18.33], [2.27, 3.01, 18.33], [3.02, 4.49, 18.77], [2.13, 6.28, 19.07], [2.17, 1.72, 19.49], [0.37, 5.5, 19.82], [0.42, 0.93, 20.25], [4.68, 2.75, 20.57], [0.25, 4.24, 21.03], [3.82, 0.14, 21.0], [2.99, 2.06, 21.41], [1.95, 3.97, 21.57], [1.33, 1.12, 22.02], [2.82, 5.38, 22.28], [-0.63, 4.79, 22.5], [4.03, 2.03, 23.39], [0.61, 1.48, 23.52], [2.06, 5.76, 23.77], [1.51, 2.88, 24.18], [0.4, 4.88, 24.68], [0.7, 0.2, 24.66], [3.12, 2.54, 24.9], [3.71, 4.05, 25.5], [2.92, 6.27, 25.54], [3.61, 1.35, 26.09], [2.7, 12.78, 6.86], [2.87, 7.99, 7.52], [2.11, 9.89, 7.49], [2.79, 11.44, 7.89], [1.15, 7.48, 8.22], [0.49, 9.32, 8.65], [-0.63, 11.16, 8.47], [3.89, 8.43, 9.16], [0.21, 12.57, 9.25], [1.9, 11.92, 9.45], [1.43, 9.28, 10.46], [3.12, 8.7, 10.66], [0.36, 6.4, 10.78], [-1.16, 10.12, 11.34], [2.94, 12.02, 11.4], [3.02, 7.45, 11.86], [0.53, 9.87, 11.91], [1.28, 11.33, 12.32], [1.26, 6.66, 12.62], [0.44, 8.56, 13.04], [-1.36, 12.34, 13.37], [3.83, 7.77, 13.8], [2.94, 9.57, 14.09], [-1.46, 11.04, 14.53], [2.08, 6.98, 14.53], [1.26, 8.86, 14.95], [0.25, 10.77, 15.08], [-0.42, 7.96, 15.61], [1.12, 12.2, 15.76], [2.82, 11.63, 16.0], [2.27, 8.88, 16.86], [3.97, 8.31, 17.1], [0.37, 12.55, 17.26], [-0.3, 9.75, 17.78], [-1.31, 11.66, 17.92], [3.88, 7.08, 18.33], [1.4, 9.48, 18.33], [2.15, 10.95, 18.77], [1.26, 12.74, 19.07], [1.31, 8.18, 19.49], [-0.5, 11.96, 19.82], [-0.45, 7.4, 20.25], [3.82, 9.2, 20.53], [-0.56, 10.66, 20.97], [2.94, 6.6, 21.03], [2.13, 8.48, 21.38], [1.14, 10.39, 21.53], [0.44, 7.63, 22.03], [2.04, 11.81, 22.19], [-1.42, 11.23, 22.45], [3.09, 8.55, 23.31], [-0.35, 7.92, 23.51], [1.36, 12.08, 23.74], [0.53, 9.34, 24.25], [-0.32, 11.27, 24.43], [-0.48, 6.71, 24.7], [2.21, 9.14, 24.76], [3.09, 10.56, 25.26], [2.41, 12.5, 25.34], [2.49, 8.25, 26.23], [-0.92, 7.86, 44.34], [0.28, 6.57, 43.36], [4.06, 5.27, 42.5], [-0.9, 7.87, 41.72], [2.85, 6.55, 40.83], [4.36, 5.55, 39.85], [-0.6, 8.15, 39.12], [0.27, 6.55, 38.14], [4.05, 5.26, 37.16], [-0.93, 7.84, 36.59], [2.84, 6.55, 35.6], [4.05, 5.26, 34.54], [-0.92, 7.85, 34.01], [0.27, 6.55, 32.95], [3.98, 5.31, 32.03], [-0.96, 7.99, 31.22], [2.75, 6.5, 30.49], [-0.72, 5.72, 29.6], [-0.49, 8.49, 28.21], [0.31, 6.52, 27.92], [3.77, 5.82, 27.25], [1.15, 0.11, 44.34], [0.62, 11.74, 43.36], [-0.75, 10.44, 42.5], [1.17, 0.11, 41.72], [3.18, 11.72, 40.83], [-0.45, 10.71, 39.85], [1.46, 0.39, 39.12], [0.61, 11.72, 38.14], [-0.76, 10.42, 37.16], [1.14, 0.09, 36.59], [3.18, 11.72, 35.6], [-0.76, 10.43, 34.54], [1.14, 0.09, 34.01], [0.61, 11.72, 32.95], [-0.85, 10.5, 31.97], [1.21, 0.1, 31.35], [3.19, 11.66, 30.54], [-0.42, 10.82, 29.28], [1.58, 0.49, 28.62], [1.06, 11.93, 28.07], [0.21, 10.99, 26.52], [1.82, 10.44, 44.34], [3.02, 9.15, 43.36], [1.66, 7.86, 42.5], [1.84, 10.45, 41.72], [0.44, 9.14, 40.83], [1.95, 8.13, 39.85], [2.14, 10.73, 39.12], [3.01, 9.13, 38.14], [1.64, 7.84, 37.16], [1.81, 10.42, 36.59], [0.44, 9.13, 35.6], [1.65, 7.85, 34.54], [1.82, 10.43, 34.01], [3.01, 9.13, 32.95], [1.64, 7.84, 31.96], [1.73, 10.43, 31.4], [0.51, 9.12, 30.22], [1.64, 7.73, 29.34], [2.19, 10.38, 28.89], [3.65, 10.02, 27.39], [1.29, 5.48, 26.43], [1.48, 5.28, 44.34], [2.69, 3.99, 43.36], [1.32, 2.69, 42.5], [1.51, 5.28, 41.72], [0.11, 3.97, 40.83], [1.62, 2.96, 39.85], [1.8, 5.56, 39.12], [2.68, 3.96, 38.14], [1.31, 2.67, 37.16], [1.47, 5.26, 36.59], [0.1, 3.96, 35.6], [1.31, 2.68, 34.54], [1.48, 5.26, 34.01], [2.68, 3.96, 32.95], [1.31, 2.67, 31.97], [1.43, 5.25, 31.51], [0.1, 4.03, 30.41], [1.25, 2.74, 29.39], [1.67, 5.22, 29.01], [2.56, 4.12, 27.58], [1.28, 2.71, 26.77], [3.89, 2.69, 44.34], [-0.05, 1.4, 43.36], [3.73, 0.1, 42.5], [3.91, 2.7, 41.72], [2.51, 1.38, 40.83], [4.02, 0.38, 39.85], [4.21, 2.98, 39.12], [-0.07, 1.38, 38.14], [3.71, 0.09, 37.16], [3.88, 2.67, 36.59], [2.51, 1.38, 35.6], [3.72, 0.09, 34.54], [3.89, 2.68, 34.01], [-0.07, 1.38, 32.95], [3.78, 0.04, 32.01], [3.87, 2.73, 31.36], [2.47, 1.46, 30.39], [3.98, 0.29, 29.48], [3.95, 2.99, 28.63], [0.06, 1.57, 27.77], [2.9, 12.23, 27.22]], "largest_force_eV_per_A": 0.069}, "notes_on_the_results": {"warnings": ["The joined cell has rearranged, moving an atom of O in ZrO₂ by 2.4 Å, and another search could end elsewhere.", "Alone, the slab of ZrO₂ has rearranged, moving an atom of Zr by 1.6 Å, much as in the joined cell. Its bare levels are that slab's, and the work is measured against it.", "In the joined cell, through much of the slab of ZrO₂, some distances between neighbours have changed by about 0.4 Å beyond any strain, so it may no longer have the structure that is named."]}, "run_times": ["structure search with the learned potential PET-MAD and D3 (225 atoms): 733 s on 16 vCPUs (AMD EPYC).", "r²SCAN+rVV10 potentials and edges of a bulk crystal in our DFT code, 2 runs (6 to 20 atoms): 4 to 7 s each on 16 vCPUs (AMD EPYC).", "HSE06 band edges of a bulk crystal in our DFT code, 2 runs (6 to 20 atoms): 6 to 10 s each on 16 vCPUs (AMD EPYC).", "r²SCAN+rVV10 relaxation of a slab in our DFT code, 3 runs (105 to 225 atoms): 74 to 524 s each on 16 vCPUs (AMD EPYC).", "r²SCAN+rVV10 single point of a slab in our DFT code, 3 runs (105 to 225 atoms): 53 to 244 s each on 16 vCPUs (AMD EPYC)."]}